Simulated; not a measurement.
{"formula": "CsRbS2", "space_group": "Pnma", "property": "orbital make-up of the electronic states", "method": {"name": "r²SCAN+rVV10, with Löwdin's projections of the states", "program": "our DFT code", "known_error": "In our tests on 61 crystals, our DFT code and VASP agreed within 0.05 eV on a centre and 1 point on a share nine times in ten, but another choice of orbitals often changes a share by 10 to 60% of itself, and typically moves a centre by 0.1 eV, or by 0.3 for an early metal's d and 0.7 for a metal's p."}, "notes": ["Our DFT code projects the states on free atoms' orbitals, made orthogonal by Löwdin's method, and our own script averages over energy, so counts and shares are approximate.", "A shell's centre is the mean energy of the middle 80% of its filled states, over all its element's atoms, and its marks are the means around their 10% and 90% points. Its count includes its share of the bonds, so a formally empty shell has one too.", "Energies are from the valence-band top, and states are counted down to −17 eV. A shell may have gaps between its marks, so its centre is a mean and needn't be a level. Weight in a distant band can pull a mark far out, and the centre too.", "The shares of the highest filled and the lowest empty state are means over any states that are degenerate with them. Those within 0.3 eV can differ, since a flatter band nearby can outweigh that state.", "The empty d shell of Cs isn't projected on, so the other atoms' shares take in part of that weight.", "These states are calculated without spin–orbit coupling, which would split Cs 5p and Rb 4p.", "The remaining notes are on the crystal's structure and ground state.", "The gap in r²SCAN+rVV10 is typically 20 to 30% too narrow, by our tests."], "caution": "Some of these results are doubtful; see the notes after them.", "values": {"filled_shells": {"Cs 5p": {"electrons_per_atom": 6.0, "centre_eV": -8.42, "lower_mark_eV": -8.6, "upper_mark_eV": -8.3}, "Rb 4p": {"electrons_per_atom": 6.0, "centre_eV": -10.85, "lower_mark_eV": -11.1, "upper_mark_eV": -10.5}, "S 3p": {"electrons_per_atom": 4.9, "centre_eV": -1.99, "lower_mark_eV": -5.2, "upper_mark_eV": -0.2}}, "shares_within_0.3_eV_of_the_valence_band_top_percent": {"S 3p": 94, "the rest": 6}, "shares_within_0.3_eV_of_the_conduction_band_bottom_percent": {"S 3p": 55, "the rest": 45}, "shares_of_the_highest_filled_state_percent": {"S 3p": 95, "the rest": 5}, "shares_of_the_lowest_empty_state_percent": {"S 3p": 49, "the rest": 51}}, "structure": {"cell": {"a": 9.062, "b": 6.254, "c": 10.283}, "sites": [["Cs", "4c", 0.0588, 0.25, 0.1452], ["Rb", "4c", 0.1058, 0.25, 0.6095], ["S", "8d", 0.2384, 0.5802, 0.3802]], "relaxed_in": "r²SCAN+rVV10", "starting_structure": "a guess, made by putting other elements into another crystal's structure, and relaxing or resizing it with learned potentials"}, "ground_state": {"method": "r²SCAN+rVV10", "program": "our DFT code", "energy_above_hull_meV_per_atom": 3, "magnetic_order": "none"}, "notes_on_the_results": {"notes": ["The highest energy at which Cs 5p holds most of the states is −8.21 eV, and the next band begins 4.10 eV above that. The highest energy at which Rb 4p holds most of the states is −10.66 eV, and the next band begins 0.40 eV above that.", "The rest of the states lies in shells that aren't named, such as most elements' outer s, or in no orbital, as between the atoms. At the conduction-band bottom it is so large that the named shells are a poor description. Most metals' empty p shells aren't projected on, so their neighbours' counts and shares take in part of that weight.", "The remaining notes are on the crystal's structure and ground state.", "An estimate puts this formula's other structure higher. It rests on a stored DFT result in VASP's r²SCAN+rVV10, shifted by a fit to the scale of our DFT code's r²SCAN+rVV10. Only the shift depends on a structure that a learned potential relaxed."]}, "run_times": {"this_property": ["Our DFT code, r²SCAN+rVV10 single point with density of states (16 atoms, 36 k-points, 324-point k-mesh for the density of states): 24 s on 16 vCPUs (AMD EPYC)."]}}